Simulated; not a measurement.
{"series": "On LaF₃(0001), one La atom takes one CO after another", "what_changes": "their number", "about": "These values are gathered from the members' own records, and the series may have further members that aren't given here. A pair of members is compared in the methods that have both. The methods disagree on it if two put it in opposite orders, each by more than any stated margin, and it's otherwise too close to tell if one is within that margin. Signs are counted likewise. A percentage is null where the mean size is within the margin. Agreement between methods doesn't show that they're right.", "quantities": [{"quantity": "the energy to take up the last ligand, in eV", "methods_and_checks": ["A model of a step in thermal atomic layer etching. Materials and reagents are varied systematically, so this pair needn't be a known or workable etch. Each value is the energy of its equation's right side less the left, so a large positive one is a very unfavourable step. What isn't in square brackets is a gas. Each gas is the one written molecule, though some would condense or form dimers, as those of Al and Ga do strongly. Plane-wave PAW DFT, with no zero-point terms. Learned potentials proposed the structures, r²SCAN+rVV10 converged them, and any other method is a single point on those. RPBE has no dispersion term, so can put a state that dispersion binds, as it does a large adsorbed molecule, far too high. This sort of step hasn't been checked against measurements on surfaces. With two or more ligands on the atom, one search alone can miss a far lower form. "], "members": [{"member": "1", "note": "[surface] + CO → [La with 1 CO].", "r²SCAN+rVV10": -0.37, "HSE06-D3(BJ)": -0.35, "rev-vdW-DF2": -0.31, "RPBE": -0.02, "ωB97M-V": -0.36}, {"member": "2", "note": "[La with 1 CO] + CO → [La with 2 CO]. With 2 CO, 1 CO lies under the surface, and no way there was calculated. So that state's energy isn't that of binding on top. With 2 CO, a CO is bound side-on, by its O too. In r²SCAN+rVV10 the last CO's uptake costs energy. Only forms that hold it on this La atom were counted, so that state may be a forced one, whose energy includes the cost of opening the site, or a lower form was missed. The bonds that tie the atom to the surface fall from 9 to 7. By a learned potential, the surface with 2 CO on its La atom is metastable by about 2.8 eV.", "r²SCAN+rVV10": 2.35, "HSE06-D3(BJ)": 2.64, "rev-vdW-DF2": 2.39, "RPBE": 3.31, "ωB97M-V": 2.58}], "agreement": {"margin": 0.03, "all methods but RPBE": {"on_each_member's_sign": {"agree": 2, "disagree": 0}, "on_each_pair's_order": {"agree": 1, "disagree": 0}}, "all methods": {"on_each_member's_sign": {"agree": 1, "disagree": 0, "too_close_to_tell": 1}, "on_each_pair's_order": {"agree": 1, "disagree": 0}}, "HSE06-D3(BJ) against r²SCAN+rVV10": {"on_each_member's_sign": {"agree": 2, "disagree": 0}, "on_each_pair's_order": {"agree": 1, "disagree": 0}, "mean_difference": 0.155, "mean_absolute_difference_as_percent_of_the_mean_size": 11.4, "mean_absolute_difference_in_changes_between_members_as_percent_of_their_mean_size": 9.9}, "rev-vdW-DF2 against r²SCAN+rVV10": {"on_each_member's_sign": {"agree": 2, "disagree": 0}, "on_each_pair's_order": {"agree": 1, "disagree": 0}, "mean_difference": 0.05, "mean_absolute_difference_as_percent_of_the_mean_size": 3.7, "mean_absolute_difference_in_changes_between_members_as_percent_of_their_mean_size": 0.7}, "ωB97M-V against r²SCAN+rVV10": {"on_each_member's_sign": {"agree": 2, "disagree": 0}, "on_each_pair's_order": {"agree": 1, "disagree": 0}, "mean_difference": 0.12, "mean_absolute_difference_as_percent_of_the_mean_size": 8.8, "mean_absolute_difference_in_changes_between_members_as_percent_of_their_mean_size": 8.1}, "RPBE against r²SCAN+rVV10": {"on_each_member's_sign": {"agree": 1, "disagree": 0, "too_close_to_tell": 1}, "on_each_pair's_order": {"agree": 1, "disagree": 0}, "mean_difference": 0.655, "mean_absolute_difference_as_percent_of_the_mean_size": 48.2, "mean_absolute_difference_in_changes_between_members_as_percent_of_their_mean_size": 22.4}}}, {"quantity": "the energy for the atom to leave with its ligands, in eV", "methods_and_checks": ["A model of a step in thermal atomic layer etching. Materials and reagents are varied systematically, so this pair needn't be a known or workable etch. Each value is the energy of its equation's right side less the left, so a large positive one is a very unfavourable step. What isn't in square brackets is a gas. Each gas is the one written molecule, though some would condense or form dimers, as those of Al and Ga do strongly. Plane-wave PAW DFT, with no zero-point terms. Learned potentials proposed the structures, r²SCAN+rVV10 converged them, and any other method is a single point on those. RPBE has no dispersion term, so can put a state that dispersion binds, as it does a large adsorbed molecule, far too high. This sort of step hasn't been checked against measurements on surfaces. With two or more ligands on the atom, one search alone can miss a far lower form. "], "members": [{"member": "1", "note": "[La with 1 CO] → [vacancy] + LaF₃(CO).", "r²SCAN+rVV10": 6.36, "HSE06-D3(BJ)": 5.9, "rev-vdW-DF2": 5.32, "RPBE": 2.83, "ωB97M-V": 6.54}, {"member": "2", "note": "[La with 2 CO] → [vacancy] + LaF₃(CO)₂. With 2 CO, 1 CO lies under the surface, and no way there was calculated. So that state's energy isn't that of binding on top. With 2 CO, a CO is bound side-on, by its O too. In r²SCAN+rVV10 the last CO's uptake costs energy. Only forms that hold it on this La atom were counted, so that state may be a forced one, whose energy includes the cost of opening the site, or a lower form was missed. The bonds that tie the atom to the surface fall from 9 to 7. By a learned potential, the surface with 2 CO on its La atom is metastable by about 2.8 eV.", "r²SCAN+rVV10": 3.67, "HSE06-D3(BJ)": 2.97, "rev-vdW-DF2": 2.64, "RPBE": -0.62, "ωB97M-V": 3.66}], "agreement": {"margin": 0.03, "all methods but RPBE": {"on_each_member's_sign": {"agree": 2, "disagree": 0}, "on_each_pair's_order": {"agree": 1, "disagree": 0}}, "all methods": {"on_each_member's_sign": {"agree": 1, "disagree": 1}, "on_each_pair's_order": {"agree": 1, "disagree": 0}}, "HSE06-D3(BJ) against r²SCAN+rVV10": {"on_each_member's_sign": {"agree": 2, "disagree": 0}, "on_each_pair's_order": {"agree": 1, "disagree": 0}, "mean_difference": -0.58, "mean_absolute_difference_as_percent_of_the_mean_size": 11.6, "mean_absolute_difference_in_changes_between_members_as_percent_of_their_mean_size": 8.9}, "rev-vdW-DF2 against r²SCAN+rVV10": {"on_each_member's_sign": {"agree": 2, "disagree": 0}, "on_each_pair's_order": {"agree": 1, "disagree": 0}, "mean_difference": -1.03, "mean_absolute_difference_as_percent_of_the_mean_size": 20.6, "mean_absolute_difference_in_changes_between_members_as_percent_of_their_mean_size": 0.4}, "ωB97M-V against r²SCAN+rVV10": {"on_each_member's_sign": {"agree": 2, "disagree": 0}, "on_each_pair's_order": {"agree": 1, "disagree": 0}, "mean_difference": 0.085, "mean_absolute_difference_as_percent_of_the_mean_size": 1.9, "mean_absolute_difference_in_changes_between_members_as_percent_of_their_mean_size": 7.1}, "RPBE against r²SCAN+rVV10": {"on_each_member's_sign": {"agree": 1, "disagree": 1}, "on_each_pair's_order": {"agree": 1, "disagree": 0}, "mean_difference": -3.91, "mean_absolute_difference_as_percent_of_the_mean_size": 78.0, "mean_absolute_difference_in_changes_between_members_as_percent_of_their_mean_size": 28.3}}}, {"quantity": "the energy of the whole removal from this site, in eV", "methods_and_checks": ["A model of a step in thermal atomic layer etching. Materials and reagents are varied systematically, so this pair needn't be a known or workable etch. Each value is the energy of its equation's right side less the left, so a large positive one is a very unfavourable step. What isn't in square brackets is a gas. Each gas is the one written molecule, though some would condense or form dimers, as those of Al and Ga do strongly. Plane-wave PAW DFT, with no zero-point terms. Learned potentials proposed the structures, r²SCAN+rVV10 converged them, and any other method is a single point on those. RPBE has no dispersion term, so can put a state that dispersion binds, as it does a large adsorbed molecule, far too high. This sort of step hasn't been checked against measurements on surfaces. With two or more ligands on the atom, one search alone can miss a far lower form. "], "members": [{"member": "1", "note": "[surface] + CO → [vacancy] + LaF₃(CO).", "r²SCAN+rVV10": 5.99, "HSE06-D3(BJ)": 5.54, "rev-vdW-DF2": 5.01, "RPBE": 2.8, "ωB97M-V": 6.18}, {"member": "2", "note": "[surface] + 2 CO → [vacancy] + LaF₃(CO)₂.", "r²SCAN+rVV10": 5.66, "HSE06-D3(BJ)": 5.25, "rev-vdW-DF2": 4.72, "RPBE": 2.67, "ωB97M-V": 5.88}], "agreement": {"margin": 0.03, "all methods but RPBE": {"on_each_member's_sign": {"agree": 2, "disagree": 0}, "on_each_pair's_order": {"agree": 1, "disagree": 0}}, "all methods": {"on_each_member's_sign": {"agree": 2, "disagree": 0}, "on_each_pair's_order": {"agree": 1, "disagree": 0}}, "HSE06-D3(BJ) against r²SCAN+rVV10": {"on_each_member's_sign": {"agree": 2, "disagree": 0}, "on_each_pair's_order": {"agree": 1, "disagree": 0}, "mean_difference": -0.43, "mean_absolute_difference_as_percent_of_the_mean_size": 7.4, "mean_absolute_difference_in_changes_between_members_as_percent_of_their_mean_size": 12.1}, "rev-vdW-DF2 against r²SCAN+rVV10": {"on_each_member's_sign": {"agree": 2, "disagree": 0}, "on_each_pair's_order": {"agree": 1, "disagree": 0}, "mean_difference": -0.96, "mean_absolute_difference_as_percent_of_the_mean_size": 16.5, "mean_absolute_difference_in_changes_between_members_as_percent_of_their_mean_size": 12.1}, "ωB97M-V against r²SCAN+rVV10": {"on_each_member's_sign": {"agree": 2, "disagree": 0}, "on_each_pair's_order": {"agree": 1, "disagree": 0}, "mean_difference": 0.205, "mean_absolute_difference_as_percent_of_the_mean_size": 3.5, "mean_absolute_difference_in_changes_between_members_as_percent_of_their_mean_size": 9.1}, "RPBE against r²SCAN+rVV10": {"on_each_member's_sign": {"agree": 2, "disagree": 0}, "on_each_pair's_order": {"agree": 1, "disagree": 0}, "mean_difference": -3.09, "mean_absolute_difference_as_percent_of_the_mean_size": 53.0, "mean_absolute_difference_in_changes_between_members_as_percent_of_their_mean_size": 60.6}}}, {"quantity": "the energy of the whole removal from the bulk crystal, in eV", "methods_and_checks": ["A model of a step in thermal atomic layer etching. Materials and reagents are varied systematically, so this pair needn't be a known or workable etch. Each value is the energy of its equation's right side less the left, so a large positive one is a very unfavourable step. What isn't in square brackets is a gas. Each gas is the one written molecule, though some would condense or form dimers, as those of Al and Ga do strongly. Plane-wave PAW DFT, with no zero-point terms. Learned potentials proposed the structures, r²SCAN+rVV10 converged them, and any other method is a single point on those. RPBE has no dispersion term, so can put a state that dispersion binds, as it does a large adsorbed molecule, far too high. This sort of step hasn't been checked against measurements on surfaces. With two or more ligands on the atom, one search alone can miss a far lower form. "], "members": [{"member": "1", "note": "[La's share of the crystal] + CO → LaF₃(CO).", "r²SCAN+rVV10": 4.25, "HSE06-D3(BJ)": 4.07, "rev-vdW-DF2": 3.61, "RPBE": 2.14, "ωB97M-V": 4.41}, {"member": "2", "note": "[La's share of the crystal] + 2 CO → LaF₃(CO)₂.", "r²SCAN+rVV10": 3.92, "HSE06-D3(BJ)": 3.79, "rev-vdW-DF2": 3.33, "RPBE": 2.01, "ωB97M-V": 4.12}], "agreement": {"margin": 0.03, "all methods but RPBE": {"on_each_member's_sign": {"agree": 2, "disagree": 0}, "on_each_pair's_order": {"agree": 1, "disagree": 0}}, "all methods": {"on_each_member's_sign": {"agree": 2, "disagree": 0}, "on_each_pair's_order": {"agree": 1, "disagree": 0}}, "HSE06-D3(BJ) against r²SCAN+rVV10": {"on_each_member's_sign": {"agree": 2, "disagree": 0}, "on_each_pair's_order": {"agree": 1, "disagree": 0}, "mean_difference": -0.155, "mean_absolute_difference_as_percent_of_the_mean_size": 3.8, "mean_absolute_difference_in_changes_between_members_as_percent_of_their_mean_size": 15.2}, "rev-vdW-DF2 against r²SCAN+rVV10": {"on_each_member's_sign": {"agree": 2, "disagree": 0}, "on_each_pair's_order": {"agree": 1, "disagree": 0}, "mean_difference": -0.615, "mean_absolute_difference_as_percent_of_the_mean_size": 15.1, "mean_absolute_difference_in_changes_between_members_as_percent_of_their_mean_size": 15.2}, "ωB97M-V against r²SCAN+rVV10": {"on_each_member's_sign": {"agree": 2, "disagree": 0}, "on_each_pair's_order": {"agree": 1, "disagree": 0}, "mean_difference": 0.18, "mean_absolute_difference_as_percent_of_the_mean_size": 4.4, "mean_absolute_difference_in_changes_between_members_as_percent_of_their_mean_size": 12.1}, "RPBE against r²SCAN+rVV10": {"on_each_member's_sign": {"agree": 2, "disagree": 0}, "on_each_pair's_order": {"agree": 1, "disagree": 0}, "mean_difference": -2.01, "mean_absolute_difference_as_percent_of_the_mean_size": 49.2, "mean_absolute_difference_in_changes_between_members_as_percent_of_their_mean_size": 60.6}}}]}